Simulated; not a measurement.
{"formula": "CmNbO4", "space_group": "P2/c", "property": "magnetic ordering temperature, exchange couplings and magnons", "method": {"name": "r²SCAN fit to collinear orders' energies, with a classical Monte Carlo", "program": "The DFT code and UppASD 6.0.2", "known_error": "Our tests had too few crystals with such spins to give its error."}, "notes": ["The couplings are from the energies of collinear orders, with the relaxed crystal held. 17 runs were made, in cells of up to 24 atoms. The k-meshes have 30 to 60 points.", "The Curie–Weiss temperature is much rougher than an ordering temperature, and can have the wrong sign where couplings compete.", "With the same couplings, quantum spins S would have mean-field and Curie–Weiss temperatures (S + 1)/S times as large as these classical ones.", "The remaining notes are on the crystal's structure and ground state.", "Nearly all the compounds of Cm from which the hull is built are copies of like elements' compounds, so a missing competing phase is likelier than usual.", "In a wide-gap oxide of Ti, V, Nb, Ta, Mo or W, the gap in r²SCAN is typically 0 to 15% below the measured edge of absorption, by our tests.", "With spin–orbit coupling a gap in r²SCAN is usually too narrow, so it needn't be nearer the real one than the gap without.", "r²SCAN can choose the wrong magnetic order, or give one to a crystal that really has none."], "caution": "Some of these results are doubtful; see the notes after them.", "values": {"neel_temperature_K": null}, "structure": {"cell": {"a": 5.211, "b": 5.574, "c": 5.419, "beta": 95.84}, "sites": [["Cm", "2e", 0, 0.2398, 0.25], ["Nb", "2f", 0.5, 0.6963, 0.25], ["O", "4g", 0.258, 0.0886, 0.6045], ["O", "4g", 0.2701, 0.4391, 0.9819]], "relaxed_in": "r²SCAN", "starting_structure": "a guess, made by putting other elements into another crystal's structure, with its cell estimated from like compounds, by learned potentials and a fit to DFT's volumes"}, "ground_state": {"method": "r²SCAN", "program": "dft", "energy_above_hull_meV_per_atom": 0, "magnetic_order": "antiferromagnetic"}, "notes_on_the_results": {"notes": ["Because of the f moments of Cm, none of the figures below is given as a value.", "They are fitted to E = −Σ J e·e over pairs of unit vectors, so a positive J favours parallel spins. There are 7 couplings, out to 6.3 Å, which take in those of longer bonds. The fit misses the energies by 0.02 meV per spin, where those energies span 9.3 meV per spin. The spins are Cm 7.0 μB, by the orders' net moments. Spin–orbit coupling is left out, and the functional describes the f moments of Cm badly, so what follows may be far from the truth.", "The chief couplings in meV, each with the first atom's number of such neighbours and how their spins lie: Cm–Cm −2.66 (2 at 3.81 Å, opposed), −1.80 (2 at 3.97 Å, opposed), −0.15 (2 at 5.21 Å, opposed), −0.17 (2 at 5.42 Å, parallel), −0.09 (2 at 5.57 Å, parallel), −0.02 (2 at 6.23 Å, parallel), −0.03 (2 at 6.33 Å, parallel).", "All of one atom's couplings add up to: Cm +8.61 meV. In such a sum each counts as positive where it favours this order. In the model, parallel spins lie 9.2 meV per spin above this order, with the structure held.", "In the model this order is stable against every small turn, so no spiral, canting or other order lies lower.", "In a classical Monte Carlo (UppASD) it orders at 18 K, against 33 K in mean field. The Curie–Weiss temperature is −38 K for these classical spins.", "Magnons, by UppASD's linear spin-wave theory without anisotropy: their band is 2.5 meV wide, and long waves travel at 1.0 km/s in the fastest direction and 0.31 in the slowest."]}, "run_times": {"this_property": ["r²SCAN single point, 8 runs (24 atoms, spin-polarised): from 13 s to 30 s (both of those: 36 k-points) on 16 vCPUs (Intel Xeon), summing to 2.6 min.", "r²SCAN single point, 9 runs (spin-polarised): from 49 s (12 atoms, 60 k-points) to 2.1 min (24 atoms, 30 k-points) on 4 vCPUs (Intel Xeon), summing to 11 min.", "UppASD, classical Heisenberg Monte Carlo temperature scan with the model's ground state and spin waves (4 spins and 28 couplings per cell, supercells of some thousands of spins): 22 s on 16 vCPUs (Intel Xeon).", "Together these used 92 vCPU-minutes."]}}